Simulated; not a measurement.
{"formula": "FrRbVSe3", "space_group": "C2/m", "property": "magnetic ground state among collinear orders", "method": {"name": "r²SCAN+rVV10", "program": "dft", "known_error": "On insulators without a U in our tests, it told rightly whether a magnet has a net moment or is an antiferromagnet in 124 of 135, missed measured ordered moments by 0.4 μB on average, and gave an order to 9 of 22 that really have none."}, "notes": ["The moments are spins alone, and a site's is that within a sphere whose radius is about 0.4 of its atom's shortest bond.", "The values with spin–orbit coupling rest on a further run, with no atom moved and the spins started along c. All the others leave it out.", "Nearly all the compounds of Fr from which the hull is built are copies of like elements' compounds, so a missing competing phase is likelier than usual.", "Without a U, the gap in r²SCAN+rVV10 of a compound with moments on an open d shell can be several times too narrow."], "caution": "Some of these results are doubtful; see the notes after them.", "values": {"magnetic_order": "antiferromagnetic", "kind_of_order_is_decided_in_this_method": true, "net_moment_μB_per_formula_unit": 0.0, "site_moments_μB": {"V": [0.55, -0.55]}, "with_spin_orbit": {"sizes_of_spin_moments_μB": {"V": 0.55}}, "without_it_on_the_same_k_points": {"sizes_of_spin_moments_μB": {"V": 0.55}}, "list_of_orders": [{"order": "the ground state's order (spins opposed in all of the V–V pairs at 2.88 Å, half at 6.58 Å and half at 7.62 Å)", "energy_meV_per_magnetic_atom": -7.3}, {"order": "spins opposed in all of the V–V pairs at 2.88 Å, none at 6.58 Å and none at 7.62 Å (0.4 μB on V)", "energy_meV_per_magnetic_atom": -7.1}, {"order": "spins opposed in all of the V–V pairs at 2.88 Å, none at 6.58 Å and all at 7.62 Å (0.4 μB on V)", "energy_meV_per_magnetic_atom": -7.1}, {"order": "spins opposed in all of the V–V pairs at 2.88 Å, all at 6.58 Å and all at 7.62 Å (0.4 μB on V)", "energy_meV_per_magnetic_atom": -6.9}, {"order": "no moments", "energy_meV_per_magnetic_atom": 0}]}, "structure": {"cell": {"a": 14.092, "b": 7.351, "c": 10.267, "beta": 126.91}, "sites": [["Fr", "4i", 0.2062, 0, 0.8227], ["Rb", "4i", 0.4176, 0, 0.6478], ["V", "4i", 0.1106, 0, 0.1716], ["Se", "4g", 0, 0.2515, 0], ["Se", "4i", 0.1125, 0, 0.3939], ["Se", "4i", 0.298, 0, 0.2425]], "relaxed_in": "r²SCAN+rVV10", "starting_structure": "a guess, made by putting other elements into another crystal's structure, with its cell estimated from like compounds, by learned potentials and a fit to DFT's volumes"}, "ground_state": {"method": "r²SCAN+rVV10", "program": "dft", "energy_above_hull_meV_per_atom": 9}, "notes_on_the_results": {"notes": ["By their coarse meshes of k-points, the list's energies can be several meV off.", "Spins are opposed in all of the V–V pairs at 2.99 Å. The spins form (111) layers 1.9 to 2.4 Å apart, two up and two down.", "This is the lowest state found from 13 collinear starts. The list's distances and energies, per V, are from rougher runs with fewer k-points, on the structure relaxed from parallel spins. With the two compared states relaxed and with the full k-points, this state lies 13.5 meV per V below the state without moments. The list leaves out further states, from −6.9 up."]}}